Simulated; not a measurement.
{"formula": "Fr2BaP2O6", "space_group": "R-3m", "property": "orbital make-up of the electronic states", "method": {"name": "r²SCAN, with Löwdin's projections of the states", "program": "our DFT code", "known_error": "In our tests on 61 crystals, our DFT code and VASP agreed within 0.05 eV on a centre and 1 point on a share nine times in ten, but another choice of orbitals often changes a share by 10 to 60% of itself, and typically moves a centre by 0.1 eV, or by 0.3 for an early metal's d and 0.7 for a metal's p."}, "notes": ["Our DFT code projects the states on free atoms' orbitals, made orthogonal by Löwdin's method, and our own script averages over energy, so counts and shares are approximate.", "A shell's centre is the mean energy of the middle 80% of its filled states, over all its element's atoms, and its marks are the means around their 10% and 90% points. Its count includes its share of the bonds, so a formally empty shell has one too.", "What a shell has below the lowest energy that is counted, as in the 2s bands of N, O and F, is left out, so its count can be short.", "Energies are from the valence-band top, and states are counted down to −12 eV, or −17 for Ba 5p. A shell may have gaps between its marks, so its centre is a mean and needn't be a level. Weight in a distant band can pull a mark far out, and the centre too.", "The shares of the highest filled and the lowest empty state are means over any states that are degenerate with them. Those within 0.3 eV can differ, since a flatter band nearby can outweigh that state.", "The empty d shell of Ba is projected on for the shares, and not for the counts.", "The d shell of Ba is wide enough to take in part of the neighbours' states, so its weight in the filled states can be too high.", "These states are calculated without spin–orbit coupling, which would split Ba 5p.", "The remaining notes are on the crystal's structure and ground state.", "Nearly all the compounds of Fr from which the hull is built are copies of like elements' compounds, so a missing competing phase is likelier than usual.", "The gap in r²SCAN is typically 20 to 30% too narrow, by our tests."], "caution": "Some of these results are doubtful; see the notes after them.", "structure": {"cell": {"a": 6.41, "c": 18.139}, "sites": [["Fr", "6c", 0, 0, 0.2307], ["Ba", "3a", 0, 0, 0], ["P", "6c", 0, 0, 0.4393], ["O", "18h", 0.1326, 0.8674, 0.5853]], "relaxed_in": "r²SCAN", "starting_structure": "a guess, made by putting other elements into another crystal's structure, with its cell estimated from like compounds, by learned potentials and a fit to DFT's volumes"}, "values": {"filled_shells": {"Ba 5p": {"electrons_per_atom": 5.9, "centre_eV": -11.09, "lower_mark_eV": -11.3, "upper_mark_eV": -8.9}, "P 3p": {"electrons_per_atom": 1.5, "centre_eV": -4.99, "lower_mark_eV": -8.5, "upper_mark_eV": -1.7}, "O 2p": {"electrons_per_atom": 5.2, "centre_eV": -2.59, "lower_mark_eV": -5.8, "upper_mark_eV": -0.7}}, "shares_within_0.3_eV_of_the_valence_band_top_percent": {"O 2p": 67, "P 3p": 10, "Ba 5d": 3, "the rest": 19}, "shares_within_0.3_eV_of_the_conduction_band_bottom_percent": {"Ba 5d": 14, "P 3p": 7, "O 2p": 3, "the rest": 77}, "shares_of_the_highest_filled_state_percent": {"O 2p": 70, "P 3p": 10, "the rest": 20}, "shares_of_the_lowest_empty_state_percent": {"Ba 5d": 12, "P 3p": 7, "O 2p": 2, "the rest": 79}}, "ground_state": {"method": "r²SCAN", "program": "our DFT code", "energy_above_hull_meV_per_atom": 9, "magnetic_order": "none"}, "notes_on_the_results": {"notes": ["The highest energy at which Ba 5p holds most of the states is −10.96 eV, and the next band begins 2.05 eV above that.", "The rest of the states lies in shells that aren't named, such as most elements' outer s, or in no orbital, as between the atoms. At the conduction-band bottom it is so large that the named shells are a poor description. Most metals' empty p shells aren't projected on, so their neighbours' counts and shares take in part of that weight."]}, "run_times": {"this_property": ["Our DFT code, r²SCAN single point with density of states, 2 runs (11 atoms, 5×5×5 k-mesh, 11×11×11 k-mesh for the density of states): 15 to 26 s each on 16 vCPUs (Intel Xeon).", "Of these, the runs added for the analysis of the shells (methods run: r²SCAN) used 4.0 vCPU-minutes.", "Of these, the runs added for the analysis of the band edges (methods run: r²SCAN) used 6.9 vCPU-minutes.", "A calculation may also rest on runs that weren't added for it."]}}